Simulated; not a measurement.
{"property": "segregation of a dopant, solute or vacancy to a planar fault", "host": "Ti", "host_structure": "hcp", "fault": "top of the slip by 1/3[-1 2 -1 0] on (1 0 -1 0)", "guest": "Cu on a site of Ti", "series": ["Guests on sites of Ti at the top of the slip by 1/3[-1 2 -1 0] on (1 0 -1 0) in hcp Ti"], "definition": "A negative one means that the fault binds the guest. The crystal has slipped by 0.35 of the vector, where its energy is highest, so a negative one lowers the barrier to slip.", "method": "r²SCAN, with plane waves and PAW, in a fixed periodic cell of 144 sites, in which the faults lie 23 Å apart and the guest 11.0 Å from its images. The learned potential PET-MAD, which knows no charge, relaxed 15 starts, with the guest or its neighbours pushed off each site. r²SCAN relaxed every atom, from each ideal site, keeping each start's symmetry, with each atomic plane's centre held sideways. The plane waves faded out smoothly about a cutoff of 450 eV, with Gaussian smearing of 0.2 eV, and energies are taken to zero width. It was relaxed on 3×3×1 k-points, and its energy is on 6×6×2. The DFT code's search for lower electronic states ran on each final structure, on the coarser mesh, and included magnetic ones. PBEsol and RPBE repeated the main sites as single points on r²SCAN's structures, at 360 and 360 eV. The structures were scaled by 0.989 for PBEsol and 1.011 for RPBE, which brings the pure host to that functional's own volume. There is no spin–orbit coupling, and no vibration or temperature. Neighbours are listed out to 3.51 Å, or to 1.22 times the nearest one's distance if that is more.", "known_errors": "These segregation energies haven't been checked against measurements. Wider or longer cells, or denser k-meshes, moved the energies of ten substitutional solutes in nonmagnetic elemental metals by 0.005 eV (5%) on average, and at most by 0.02. Larger cells weren't tried in compounds. A search with three times the starts and no symmetry changed one of 13 cases drawn at random, none of them an interstitial, by over 0.01 eV. That was Ni in TiN, by 0.06, which can leave its site in several directions. A metal's expansion is an estimate, corrected by the finer mesh's stress and a guessed stiffness, and can differ by 0.05 Å from its relaxed structure's.", "doubts": ["Some of these results are doubtful; see the notes after them."], "segregation_energy_on_the_site_nearest_the_fault's_middle_eV": {"PBEsol": 0.242, "RPBE": 0.209}, "lowest_site_near_the_fault": {"height_ang": -1.85, "segregation_energy_eV": {"PBEsol": -0.186, "RPBE": -0.22}}, "clean_fault_r2SCAN": {"energy_mJ_per_m2": 294, "expansion_along_the_normal_ang": 0.18, "volume_for_each_site_ang3": 17.45}, "perfect_crystal_r2SCAN": {"space_group": "P6_3/mmc (194)", "unstrained_cell_to_which_the_indices_refer": {"a_ang": 2.936, "b_ang": 2.936, "c_ang": 4.639, "alpha": 90.0, "beta": 90.0, "gamma": 120.0}, "bulk_modulus_at_fixed_shape_and_sites_GPa": 117}, "structures_r2SCAN": {"about": "The atoms are those nearest the guest, in Å from it, with z along the fault's normal.", "cell_ang": [[5.872, -9.278, 0.0], [5.872, 9.278, 0.0], [0.44, 0.0, 23.067]], "at_a_height_of_-0.81_ang": ["Cu 0.000 0.000 0.000", "Ti 0.638 0.000 2.504", "Ti -2.785 0.000 0.113", "Ti -1.277 2.311 -1.007", "Ti -1.277 -2.311 -1.007", "Ti 1.563 2.229 -0.890", "Ti 1.563 -2.229 -0.890", "Ti -1.286 0.000 -2.582", "Ti 1.573 0.000 -2.546", "Ti -0.907 2.348 1.660", "Ti -0.907 -2.348 1.660", "Ti 3.150 0.000 0.232", "Ti 2.124 2.347 1.777", "Ti 2.124 -2.347 1.777", "Ti -2.367 0.000 2.753", "Ti 0.148 2.339 -3.477", "Ti 0.148 -2.339 -3.477", "Ti 3.531 0.000 2.810", "Ti 0.148 4.619 0.028", "Ti 0.148 -4.619 0.028", "Ti -3.826 -2.310 1.680", "Ti -3.826 2.310 1.680", "Ti 0.583 2.279 4.244", "Ti 0.583 -2.279 4.244", "Ti -4.217 -2.321 -0.968", "Ti -4.217 2.321 -0.968", "Ti -4.229 0.000 -2.516", "Ti -2.785 -2.322 -3.465", "Ti -2.785 2.322 -3.465", "Ti 0.156 0.000 -5.111"], "at_the_reference": ["Cu 0.000 0.000 0.000", "Ti 0.002 -2.272 -1.654", "Ti 0.002 2.272 -1.654", "Ti -1.438 -2.286 0.831", "Ti -1.438 2.286 0.831", "Ti 1.442 -2.286 0.830", "Ti 1.442 2.286 0.830", "Ti 1.409 0.000 2.523", "Ti -1.407 0.000 2.525", "Ti -2.906 0.000 -0.062", "Ti 2.910 0.000 -0.062", "Ti -1.496 0.000 -2.500", "Ti 1.500 0.000 -2.500", "Ti -2.957 -2.349 -1.706", "Ti -2.957 2.349 -1.706", "Ti 2.960 -2.350 -1.706", "Ti 2.960 2.350 -1.706", "Ti 0.002 -2.346 3.421", "Ti 0.002 2.346 3.421", "Ti 0.002 4.580 -0.017", "Ti 0.002 -4.580 -0.017", "Ti -1.463 -2.310 -4.219", "Ti -1.463 2.310 -4.219", "Ti 1.467 -2.310 -4.219", "Ti 1.467 2.310 -4.219", "Ti -2.927 -2.314 3.382", "Ti -2.927 2.314 3.382", "Ti 2.930 -2.314 3.382", "Ti 2.930 2.314 3.382", "Ti -4.378 0.000 2.504"]}, "notes_on_the_results": {"doubts": ["r²SCAN gave the host's atoms moments of up to 0.71 μB, though it isn't a magnet, and magnetised the fault even without a guest. It tends to overstate metals' magnetism."]}, "run_times": ["r²SCAN relaxation of the perfect crystal, in the DFT code (2 atoms): 17 s on 8 vCPUs (AMD EPYC).", "r²SCAN single points of the perfect crystal, in the DFT code (18 atoms): 259 s on 8 vCPUs (AMD EPYC).", "r²SCAN relaxations and single points along a slip, in the DFT code, 2 runs (18 atoms): 1,032 to 3,156 s each on 16 vCPUs (AMD EPYC).", "a search of a guest's sites and forms on the learned potential PET-MAD (144 atoms): 32 s on 16 vCPUs (Intel Xeon).", "r²SCAN runs of the wide cell without a guest, in the DFT code, 2 runs (144 atoms): 154 to 595 s each on 16 vCPUs (AMD EPYC).", "r²SCAN relaxation and single point of a guest at one site, in the DFT code, 5 runs (144 atoms): 5,929 to 8,657 s each on 32 vCPUs (AMD EPYC, AMD EPYC 9755, Intel Xeon).", "PBEsol search for the perfect crystal's volume, in the DFT code (2 atoms): 5 s on 8 vCPUs (AMD EPYC).", "PBEsol single points on r²SCAN's structures, in the DFT code, 3 runs (144 atoms): 2,329 to 3,333 s each on 16 vCPUs (Intel Xeon).", "RPBE search for the perfect crystal's volume, in the DFT code (2 atoms): 7 s on 8 vCPUs (AMD EPYC).", "RPBE single points on r²SCAN's structures, in the DFT code, 3 runs (144 atoms): 1,753 to 4,457 s each on 16 vCPUs (Intel Xeon)."]}